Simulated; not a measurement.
{"property": "ideal shear strength", "host": "TiAl", "host_structure": "L1₀", "load": "shear on (0 0 1) along [1 0 0]", "series": ["Ideal strengths of L1₀ TiAl", "The ideal strength of L1₀ crystals in shear on (0 0 1) along [1 0 0]"], "definition": "The crystal's (0 0 1) planes, whose normal is z, are sheared evenly towards [1 0 0], which is x, with its atoms and the other five stresses relaxed. The ideal strength is the first peak of the true stress against the engineering strain, along a path that keeps the cell's periodicity and the symmetry that the load leaves. It is an upper bound for a crystal with no defects, and real ones usually fail far below it.", "method": "r²SCAN, PBEsol and RPBE each relaxed the crystal and followed its own path, in VASP 6.6.1 (a patched build), in a cell of 2 atoms with 4,500 k-points and Methfessel–Paxton smearing of 0.2 eV. All values are from plane waves to 600 eV and the PAW datasets Ti_sv_GW and Al. Stresses were corrected for the basis's Pulay stress. An optimiser of ours relaxed whatever the load's symmetry leaves free, until what was left should change the stress by about 1% or 0.02 GPa, though a point, even the peak, can be some 6% high where the crystal is about to give way. The highest point was then nudged, within that symmetry, and relaxed again more tightly. A fall of under 2% or 0.12 GPa isn't counted as a peak. The peak is the highest calculated point, so its strain can be off by half a step, and its stress can be about 2% low. The runs had no spin. r²SCAN's path was tested near its highest stress, and further back if it was unstable there. The test took the phonons by finite displacements (Phonopy), at the 16 wavevectors of a supercell of 32 atoms with 128 k-points, and long waves in every direction from the elastic constants under that stress. It misses instabilities at other wavevectors, and any that has healed by that strain. Wavevectors are in the conventional cell's reciprocal vectors. There is no spin–orbit coupling, zero-point motion or temperature.", "known_errors": "On the cases calculated so far, the main method missed its check against published measurements, most of them taken from abstracts or at second hand: a crystal's lowest limit in shear differed from the stress at an indenter's first pop-in by 38% (1.9 GPa) at the median of 22 crystals, and was the higher in 12, and the order was right in 83% of the pairs whose measurements differ by over 30%. In a sample of cases, a finer k-mesh with less smearing moved most peaks by under 1%, but several metals' by up to 7%. Where a curve pauses, the mesh can also decide whether that pause counts as the first peak, and so change the value severalfold. Single points in a second code, our DFT code, on the same structures gave most peak stresses within 2%, and all over 1 GPa within 6%. A metal's first slope is less certain than its peak. ", "doubts": ["Some of these results are doubtful; see the notes after them."], "peak_stress_GPa": {"r2SCAN": 18.0, "PBEsol": 16.4, "RPBE": 14.8}, "agreement": "The methods span 3.2 GPa, or 20% of their mean size.", "strain_at_the_peak_percent": {"r2SCAN": 21.0, "PBEsol": 21.0, "RPBE": 21.0}, "how_the_path_ends": {"r2SCAN, PBEsol and RPBE": "The stress passes through a smooth peak."}, "earlier_instability": "In r²SCAN the path becomes unstable at about 19.1% strain and 17.4 GPa, which is 97% of its highest stress, by a soft phonon at q = (0.5, 0.5, 0.5). Beyond that the crystal would leave this path. It may fail there, or turn into a less symmetric form that carries more, which wasn't followed.", "peak_stress_over_modulus_under_this_load_r2SCAN": 0.145, "unstrained_crystal": {"space_group": "P4/mmm (123)", "conventional_cell_to_which_the_indices_refer": {"r2SCAN": {"a_ang": 3.975, "c_ang": 4.062}, "PBEsol": {"a_ang": 3.955, "c_ang": 4.04}, "RPBE": {"a_ang": 4.024, "c_ang": 4.104}}, "modulus_under_this_load_from_the_elastic_constants_r2SCAN_GPa": 124, "the_same_from_a_parabola_through_the_path's_first_three_points_r2SCAN_GPa": 125, "structure_r2SCAN": {"cell_ang": [[1.988, -1.988, 0.0], [1.988, 1.988, 0.0], [0.0, 0.0, 4.062]], "atoms_ang": ["Ti 0.000 0.000 0.000", "Al 1.988 0.000 2.031"]}}, "path_r2SCAN": {"columns": ["strain_percent", "stress_GPa", "energy_meV_per_atom", "volume_change_percent", "strain_along_z_percent", "the_Ti–Al_bond_that_stretches_most_ang"], "rows": ["0.0 | 0.0 | 0.0 | 0.0 | 0.0 | 2.842", "1.4 | 1.74 | 1.2 | 0.0 | 0.0 | 2.862", "3.5 | 4.32 | 7.6 | 0.1 | 0.2 | 2.895", "7.0 | 8.42 | 30.0 | 0.5 | 0.8 | 2.956", "10.5 | 12.1 | 65.8 | 1.0 | 1.8 | 3.025", "14.0 | 15.1 | 112.5 | 1.7 | 3.2 | 3.102", "17.5 | 17.0 | 165.8 | 2.5 | 4.9 | 3.191", "21.0 | 18.0 | 221.6 | 3.2 | 6.6 | 3.288", "22.0 | 18.0 | 236.8 | 3.4 | 7.1 | 3.319", "22.8 | 17.9 | 248.0 | 3.5 | 7.5 | 3.343", "23.6 | 17.6 | 260.3 | 3.6 | 8.0 | 3.375"]}, "tests_of_stability_r2SCAN": {"columns": ["strain_percent", "lowest_phonon", "stiffness_of_the_softest_long_wave_GPa"], "rows": ["14.0 | 1.30 THz at q = (0, 0.5, 0.5) | 15.4", "17.5 | 0.81 THz at q = (1, 0, 0.5) | 9.7", "21.0 | 1.89i THz at q = (0.5, 0.5, 0.5) | 0.0"]}, "path_PBEsol_strain_percent_and_stress_GPa": "0.0 0.0; 1.4 1.68; 3.5 4.17; 7.0 8.09; 10.5 11.5; 14.0 14.1; 17.5 15.8; 21.0 16.4; 21.9 16.3; 22.8 15.8", "path_RPBE_strain_percent_and_stress_GPa": "0.0 0.0; 1.4 1.5; 3.5 3.71; 7.0 7.22; 10.5 10.3; 14.0 12.7; 17.5 14.2; 21.0 14.8; 22.8 14.6", "at_the_highest_stress_r2SCAN": {"space_group": "C2/m (12)", "stresses_xx_yy_zz_yz_xz_xy_GPa_tension_positive": [-0.01, -0.01, 0.03, 0.0, 18.0, 0.0], "bonds_in_the_cell_with_their_lengths_unstrained_and_here_ang": ["2 Ti–Al: 2.84 to 3.29", "4 Ti–Al: 2.84 to 2.89", "2 Ti–Ti: 2.81 to 2.77", "2 Al–Al: 2.81 to 2.77", "2 Ti–Al: 2.84 to 2.70"], "structure": {"cell_ang": [[2.047, -1.868, 0.0], [2.047, 1.868, 0.0], [0.853, 0.0, 4.331]], "atoms_ang": ["Ti 0.000 0.000 0.000", "Al 2.474 0.000 2.165"]}}, "notes_on_the_results": {"doubts": ["At the highest stress, r²SCAN has a state with moments of up to 0.74 μB that is 18.7 meV an atom lower. On the same structure its stress is about 15.1 GPa, against 18.0 without spin."]}, "run_times": ["r²SCAN relaxation of the crystal, in VASP (2 atoms): 382 s on 16 vCPUs (AMD EPYC).", "r²SCAN relaxations along the path, in VASP, 2 runs (2 atoms): 1,371 to 1,461 s each on 16 vCPUs (Intel Xeon).", "r²SCAN single point at the peak, and a trial of moments, in VASP (2 atoms): 352 s on 16 vCPUs (AMD EPYC).", "r²SCAN phonons and stiffness of the unstrained crystal, in VASP (32 atoms): 2,165 s on 32 vCPUs (AMD EPYC).", "r²SCAN phonons and stiffness of the strained crystal, in VASP, 3 runs (32 atoms): 5,287 to 6,797 s each on 32 vCPUs (AMD EPYC, Intel Xeon).", "PBEsol relaxation of the crystal, in VASP (2 atoms): 45 s on 16 vCPUs (AMD EPYC).", "PBEsol relaxations along the path, in VASP (2 atoms): 621 s on 16 vCPUs (AMD EPYC).", "RPBE relaxation of the crystal, in VASP (2 atoms): 51 s on 16 vCPUs (AMD EPYC).", "RPBE relaxations along the path, in VASP (2 atoms): 626 s on 16 vCPUs (AMD EPYC)."]}